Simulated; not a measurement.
{"formula": "Li2Ba2CeS5", "space_group": "C2/m", "property": "effective masses", "method": {"name": "r²SCAN without spin–orbit coupling or phonons, as the bare bands' conductivity masses, averaged over each edge's carriers at 300 K", "program": "The DFT code and BoltzTraP2 26.3.1"}, "notes": ["A carrier's mass is the harmonic mean over directions.", "The distance to the next band is the least at one k-point, among the states within 0.1 eV of the edge.", "Values are capped at 50 mₑ. A heavier mass is only rough, and the interpolation's noise can make it far too light.", "Coordinates of k are in the reciprocal axes of the conventional cell.", "The remaining notes are on the crystal's structure and ground state.", "r²SCAN leaves the 4f electron of trivalent Ce at the Fermi level, which can make an insulator a metal. A partly filled 4f shell has several states in r²SCAN, and a calculation can end in one that is up to 0.1 eV per atom above the lowest.", "The gap in r²SCAN is typically 20 to 30% too narrow, by our tests."], "caution": "Some of these results are doubtful; see the notes after them.", "values": {"electron_mass_mₑ": 23, "electron_masses_by_direction_mₑ": {"along b": 8.0, "at 2° from a": "over 50", "at 2° from the normal to the ab plane": "over 50"}, "electron_density_of_states_mass_mₑ": 28, "effective_density_of_conduction_states_at_300_K_per_cm3": 3.8e+21, "conduction_bottom_at": "zone-boundary point k = (0.5, 0.5, 0)", "distance_to_the_next_conduction_band_eV": 0.0, "hole_mass_mₑ": 2.6, "hole_masses_by_direction_mₑ": {"at 13° from the normal to the ab plane": 1.7, "along b": 3.0, "at 13° from a": 4.1}, "hole_density_of_states_mass_mₑ": 3.9, "effective_density_of_valence_states_at_300_K_per_cm3": 2e+20, "valence_top_at": "Γ", "distance_to_the_next_valence_band_eV": 0.0}, "structure": {"cell": {"a": 13.707, "b": 4.205, "c": 9.71, "beta": 118.17}, "sites": [["Li", "4i", 0.4293, 0, 0.6763], ["Ba", "4i", 0.172, 0, 0.7133], ["Ce", "2a", 0, 0, 0], ["S", "2d", 0, 0.5, 0.5], ["S", "4i", 0.1542, 0, 0.2997], ["S", "4i", 0.3943, 0, 0.065]], "relaxed_in": "r²SCAN", "starting_structure": "a guess, made by putting other elements into another crystal's structure, and relaxing or resizing it with learned potentials"}, "ground_state": {"method": "r²SCAN", "program": "dft", "energy_above_hull_meV_per_atom": 0, "magnetic_order": "none"}, "notes_on_the_results": {"notes": ["Electrons, whose edge lies at the zone-boundary point k = (0.5, 0.5, 0): 7.95 mₑ along b, 220 at 2° from a and over 1800 at 2° from the normal to the ab plane, with a harmonic mean of 22.9. Their density-of-states mass, with all bands and valleys, is 28.2 mₑ. At the edge's own wavevector, the next band lies 0.03 eV higher. Among the states within 0.1 eV of the edge, that vertical distance falls to zero.", "HSE06 puts the conduction bottom near k = (0, 0.44, 0), so the electrons' masses may differ from these.", "HSE06 puts the valence top at zone-boundary point k = (0, 0, 0.5), so the holes' masses may differ from these.", "The gap of these bands, 1.19 eV, is well under HSE06's with spin–orbit coupling, 2.06, so their edges may be other states than the real ones, or have other shapes.", "The conduction band may be cerium's 4f, which r²SCAN misplaces.", "The remaining notes are on the crystal's structure and ground state.", "Its Ce comes out tetravalent, with no moment, which is doubtful in a compound without N, O, F or Cl: in our tests Ce was trivalent in all 30 such compounds that had a gap and a measured structure, though most of their formulas ask for that. So the real crystal, if it exists, may have moments on Ce, and then a narrower gap or none, whatever the method's usual error."], "on_the_method": {"known_error": "We have no test on bands as narrow as its electrons', whose masses depend strongly on the functional, and whose real carriers often hop as small polarons."}}, "run_times": {"this_property": ["r²SCAN single point with band energies, 3 runs (10 atoms, 48 k-points): from 10 s (bands at 1 k-point) to 14 s (bands at 69 k-points) on 4 vCPUs (Intel Xeon), summing to 37 s.", "r²SCAN single point with band energies, 4 runs (10 atoms, 48 k-points): from 7 s (bands at 257 k-points) to 16 s (bands at 320 k-points) on 16 vCPUs (Intel Xeon), summing to 46 s.", "BoltzTraP2, band interpolation and Boltzmann transport (10 atoms, 11 bands, 641 irreducible k-points): 36 s on 4 vCPUs (AMD EPYC).", "Together these used 17 vCPU-minutes."]}}